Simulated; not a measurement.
{"formula": "SrGd2PtO5", "space_group": "P4/mbm", "property": "magnetic ground state among collinear orders", "method": {"name": "r²SCAN", "program": "dft", "known_error": "On compounds whose moments are Gd's in our tests, it told rightly whether a magnet has a net moment or is an antiferromagnet in 74 of 88, and gave a net moment to 14 of the 68 antiferromagnets. Its competing phases and elements may have used any of our builds. Put on one zero, their energies agreed within 0.13 meV per atom in nine of ten, but about one magnetic run in fifty ended in another state."}, "notes": ["The moments are spins alone, and a site's is that within a sphere whose radius is about 0.4 of its atom's shortest bond.", "The values with spin–orbit coupling rest on a further run, with no atom moved and the spins started along c. All the others leave it out.", "The gap in r²SCAN is typically 20 to 30% too narrow, by our tests.", "With spin–orbit coupling a gap in r²SCAN is usually too narrow, so it needn't be nearer the real one than the gap without."], "caution": "Some of these results are doubtful; see the notes after them.", "structure": {"cell": {"a": 6.561, "c": 5.845}, "sites": [["Sr", "2a", 0, 0, 0], ["Gd", "4h", 0.1734, 0.6734, 0.5], ["Pt", "2d", 0, 0.5, 0], ["O", "2b", 0, 0, 0.5], ["O", "8k", 0.3559, 0.8559, 0.2531]], "relaxed_in": "r²SCAN", "starting_structure": "a guess, made by putting other elements into a known structure and scaling its cell"}, "values": {"magnetic_order": "antiferromagnetic", "kind_of_order_is_decided_in_this_method": true, "net_moment_μB_per_formula_unit": 0.0, "site_moments_μB": {"Gd": [6.83, -6.83]}, "with_spin_orbit": {"sizes_of_spin_moments_μB": {"Gd": 6.8}}, "without_it_on_the_same_k_points": {"sizes_of_spin_moments_μB": {"Gd": 6.83}}, "list_of_orders": [{"order": "spins opposed in none of the Gd–Gd pairs at 3.22 Å, all at 3.43 Å, none at 4.85 Å and all at 5.84 Å", "energy_meV_per_magnetic_atom": -3.2}, {"order": "the ground state's order (spins opposed in none of the Gd–Gd pairs at 3.22 Å, all at 3.43 Å, none at 4.85 Å and none at 5.84 Å)", "energy_meV_per_magnetic_atom": -3.1}, {"order": "spins opposed in none of the Gd–Gd pairs at 3.22 Å, half at 3.43 Å, all at 4.85 Å and all at 5.84 Å", "energy_meV_per_magnetic_atom": -2.1}, {"order": "spins opposed in none of the Gd–Gd pairs at 3.22 Å, half at 3.43 Å, all at 4.85 Å and none at 5.84 Å", "energy_meV_per_magnetic_atom": -2.0}, {"order": "parallel spins", "energy_meV_per_magnetic_atom": 0}]}, "ground_state": {"method": "r²SCAN", "program": "dft", "energy_above_hull_meV_per_atom": 34}, "notes_on_the_results": {"notes": ["By their coarse meshes of k-points, the list's energies can be several meV off.", "Spins are parallel out to 3.22 Å, and opposed in all of the Gd–Gd pairs at 3.43 Å and in none at 4.85 Å. The spins form (100) layers 1.0 to 2.3 Å apart, two up and two down. The pairs that O bridges at over 140° are Gd–O–Gd at 4.85 Å (180°), all parallel.", "This is the lowest state found from 11 collinear starts. The list's distances and energies, per Gd, are from rougher runs with fewer k-points, on the structure relaxed from parallel spins. With the full k-points, and relaxed only where that promised a gain, this state lies 3.1 meV per Gd below parallel spins. Relaxing this order promised next to no gain, so its structure is the one to which the parallel start relaxed. The order that is lowest in the list has no final run to set against this one, so the pattern of the opposed spins is in doubt. The list leaves out further states, from −1.5 up."]}}